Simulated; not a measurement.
{"material": "Pm-3m LuPd(110) on I4/mmm Dy₂O₂Te(103)", "family": "metals on semiconductors and insulators", "design": {"substrate": "Dy2O2Te", "film": "LuPd", "fit": 1}, "method": "One abrupt interface between two stoichiometric slabs in vacuum, at 0 K, with the film strained to the substrate. Indices are on the axes of each space group's standard setting. Each crystal was relaxed beforehand in r²SCAN+rVV10 in VASP. The learned potential PET-MAD ranked its faces and endings, and with D3 chose the arrangement, and but for magnetic metals and some other magnets set the film's thinning and inner displacements and each slab's far face, which DFT holds as they are. r²SCAN+rVV10 in our DFT code (PAW, 480 eV, dipole correction) relaxed up to 6 Å on each side of the interface, and the same atoms of each slab alone, for up to three pairs of endings. The values are those of the pair with the highest work of separation less the cost of its two cuts, which is the potential's less what the bare slabs gain in DFT. Band edges are those of the unstrained bulk crystals in HSE06, plus any spin–orbit shift from r²SCAN in VASP, lined up by the atoms' potentials in each slab's middle, and followed to the interface along any field there.", "check_against_measurements": {"summary": "The barriers were compared with published measurements on 249 pairs, whatever face was measured and with a pair's two barriers related by its measured gap, and were 0.45 eV off for electrons and 0.53 for holes (root mean square), with the largest misses on wide gaps. Their differences between two substrates under one metal beat predicting none, though for electrons only narrowly without the gaps of over 5 eV, but those between two metals on one substrate didn't: they were 0.44 eV off against 0.38, though 70% of those measured at 0.2 eV or more had the right sign. The works were compared with those of 62 pairs, mostly from liquid drops on ceramics or glass and then raised by 28% (the median by which the solid metals' calculated surface energies exceed their liquids' measured surface tensions), and were 0.76 J/m² too high on average, most of all on nitrides, SiC and diamond, and their differences were worse than predicting none (1.04 against 0.54 J/m²). The dipole is unchecked. Where two metals' barriers were calculated to differ by 0.65 eV or more, the measured difference was typically a third of that, so a ranking of metals is the calculation's, and may not hold in real contacts. The 25 electron barriers that were calculated at 0.6 eV or less, with 1.5 eV or more for holes, were 0.5 eV too low on average. About a fifth of the library was added after this comparison: most of its magnets, ordered alloys and semimetals, every crystal of over 24 atoms, and those with Pr, Nd or a noble gas. Eleven electron barriers with those metals, seven of them Cr's, were then 0.77 eV off, or 0.43 without Cr on BN, which was 2.2 eV too low. Three more were stopped unfinished.", "properties": {"electron barrier": {"bar": "missed, with an error in a change of substrate of 0.63 eV, against a bar of 0.40 and 1.31 for predicting no change", "least_change_taken_as_resolved": "0.65 eV"}, "hole barrier": {"bar": "missed, with an error in a change of substrate of 0.80 eV, against a bar of 0.40 and 1.71 for predicting no change", "least_change_taken_as_resolved": "0.8 eV"}}, "failed": {"a barrier's change between two metals on one substrate": "an error of 0.44 eV, against a bar of 0.40 and 0.38 for predicting no change", "work of separation": "an error in a change of 1.04 J/m², against a bar of 0.45 and 0.54 for predicting no change"}}, "known_limit": "Against measurements of liquid metals on crystals with a gap, this method's works of separation did worse than predicting no change. They are those of ideal, clean faces, and can be many times the measured ones, above all on diamond, SiC and nitrides. Where our DFT code holds a lanthanide's 4f shell in the core, it uses pslibrary's PAW files with an added f projector. That projector was set by agreement with VASP, so a repeat in VASP isn't wholly independent.", "warnings": ["The 4f electrons of Dy and Lu are held in the core, as for a trivalent atom, by pslibrary's PAW files with an added f projector that was set by agreement with VASP.", "Nothing tests how far the two crystals would react in time, or whether this interface could be grown. Other faces, endings or oxygen contents can give very different values."], "substrate": {"formula": "Dy2O2Te", "space_group": "I4/mmm", "lattice_lengths_A": [3.899, 3.899, 12.369], "face": "(103)", "cells_in_the_ending": 1, "outer_planes_before_relaxing": "O, Dy₂Te at 0.7 Å, O at 1.4 Å, O at 2.8 Å", "on_the_relaxed_bare_face": "each element's outermost atom lies at a depth of 0.0 Å for O, 0.6 Å for Te and 0.7 Å for Dy", "hse06_gap_eV": 1.67, "r2scan_rvv10_gap_without_spin_orbit_coupling_eV": 1.45, "spin_orbit_coupling_included": true, "bare_ionisation_energy_eV": 4.56, "bare_electron_affinity_eV": 2.89}, "film": {"formula": "LuPd", "space_group": "Pm-3m", "lattice_lengths_A": [3.395, 3.395, 3.395], "face": "(110)", "cells_in_the_ending": 1, "outer_planes_before_relaxing": "LuPd, LuPd at 2.4 Å", "on_the_relaxed_bare_face": "each element's outermost atom lies at a depth of 0.0 Å for Lu and 0.2 Å for Pd", "note": "The lattice lengths are the unstrained crystal's, and the bare levels the strained film's.", "bare_work_function_eV": 3.54}, "fit": "6 cells of LuPd(110) on 3 of Dy₂O₂Te(103), with [001] along [3-3-1], in 99.5 Å² and 180 atoms; the film is strained by +2.3% and −0.6% in the plane and −0.8% along its normal", "values": {"electron_barrier_eV": 0.18, "hole_barrier_eV": 1.48, "work_of_separation_J_per_m2": 1.35, "shortest_distance_across_A": 2.14, "interface_dipole_eV": 0.46}, "standard_errors": {}, "definitions": {"electron_barrier_eV": "The substrate's conduction edge less the Fermi level.", "hole_barrier_eV": "The Fermi level less the substrate's valence edge.", "work_of_separation_J_per_m2": "The energy to part the interface into two relaxed slabs, with the film still strained.", "shortest_distance_across_A": "The shortest distance between an atom of the substrate and one of the film.", "interface_dipole_eV": "How far joining raises the film's levels against the substrate's, from where a common vacuum level puts them."}, "search": ["the learned potential PET-MAD, with D3's dispersion, relaxed 32 placings, and has a work of separation of 1.47 J/m² for this one", "Dy₂O₂Te ends, before relaxing and in one cell of its face, in O, Dy₂Te at 0.7 Å, O at 1.4 Å, O at 2.8 Å", "LuPd ends, before relaxing and in one cell of its face, in LuPd, LuPd at 2.4 Å", "the potential has no spin, and was given Y in place of Dy"], "other_endings": [], "bonding": "shortest distance across 2.14 Å (Lu–O, the film's atom first); contacts within 1.17 times their covalent radii and 0.7 Å of both atoms' shortest: Lu–O 3.0 per nm² at 2.14–2.30 Å, Pd–Dy 8.0 per nm² at 3.11–3.81 Å, Lu–Te 4.0 per nm² at 3.14–3.67 Å, Pd–Te 2.0 per nm² at 3.17 Å, Lu–Dy 4.0 per nm² at 3.39–3.82 Å", "structure": {"cell_A": [[-5.848, -8.511, 0.0], [5.848, -8.511, 0.0], [0.0, 0.0, 46.08]], "symbols": "O Dy Te Dy O O Dy Te Dy O O Dy Te Dy O O Dy Te Dy O O Dy Te Dy O O Dy Te Dy O O Dy Te Dy O O Dy Te Dy O O Dy Te Dy O O Dy Te Dy O O Dy Te Dy O O Dy Te Dy O O Dy Te Dy O O Dy Te Dy O O Dy Te Dy O O Dy Te Dy O O Dy Te Dy O O Dy Te Dy O O Dy Te Dy O O Dy Te Dy O O Dy Te Dy O O Dy Te Dy O O Dy Te Dy O O Dy Te Dy O Lu Pd Lu Pd Lu Pd Lu Pd Lu Pd Lu Pd Lu Pd Lu Pd Lu Pd Lu Pd Lu Pd Lu Pd Lu Pd Lu Pd Lu Pd Lu Pd Lu Pd Lu Pd Lu Pd Lu Pd Lu Pd Lu Pd Lu Pd Lu Pd Lu Pd Lu Pd Lu Pd Lu Pd Lu Pd Lu Pd", "substrate_atoms": 120, "positions_from_the_learned_potential_A": [[0.0, -1.94, 6.61], [-0.0, -4.04, 7.39], [-1.96, -6.76, 7.27], [3.9, -9.66, 7.32], [-1.95, -3.22, 8.05], [0.0, -4.51, 9.51], [-0.0, -6.68, 10.07], [0.0, -0.94, 10.11], [-1.95, -3.74, 10.25], [-1.95, -5.88, 10.86], [0.0, -7.22, 12.26], [3.9, -9.34, 12.93], [0.0, -3.63, 12.97], [-1.95, -6.43, 13.01], [0.0, -0.04, 13.68], [3.9, -9.9, 15.1], [-1.95, -3.51, 15.77], [0.0, -6.31, 15.8], [-0.0, -0.59, 15.84], [0.0, -2.72, 16.51], [-1.95, -4.06, 17.93], [-1.95, -6.19, 18.6], [3.9, -8.99, 18.64], [-0.0, -3.27, 18.67], [0.0, -5.4, 19.34], [-1.95, -6.74, 20.76], [0.0, -0.36, 21.43], [-1.95, -3.15, 21.47], [-0.0, -5.95, 21.51], [0.0, -8.08, 22.18], [-0.01, -0.87, 23.61], [-0.05, -3.01, 24.15], [-1.97, -5.88, 24.34], [3.89, -8.6, 24.34], [3.89, -10.73, 25.02], [-0.05, -3.64, 26.3], [0.06, -5.81, 26.78], [-1.95, -8.67, 27.22], [-1.89, -2.84, 27.17], [-1.71, -5.36, 27.96], [-1.95, -10.45, 6.61], [-1.95, -12.55, 7.39], [1.94, -6.76, 7.27], [-3.9, -9.66, 7.32], [1.95, -3.22, 8.05], [-1.95, -13.02, 9.51], [3.9, -6.68, 10.07], [-1.95, -9.45, 10.11], [1.95, -3.74, 10.25], [1.95, -5.88, 10.86], [3.9, -7.22, 12.26], [-3.9, -9.34, 12.93], [-1.95, -12.14, 12.97], [1.95, -6.43, 13.01], [-1.95, -8.56, 13.68], [-3.9, -9.9, 15.1], [1.95, -3.51, 15.77], [3.9, -6.31, 15.8], [-1.95, -9.11, 15.84], [-1.95, -11.23, 16.51], [1.95, -4.06, 17.93], [1.95, -6.19, 18.6], [-3.9, -8.99, 18.64], [-1.95, -11.78, 18.67], [-1.95, -13.91, 19.34], [1.95, -6.74, 20.76], [-1.95, -8.87, 21.43], [1.95, -3.15, 21.47], [3.9, -5.95, 21.51], [3.9, -8.08, 22.18], [-1.94, -9.42, 23.6], [-1.94, -11.55, 24.18], [1.98, -5.87, 24.3], [-3.9, -8.61, 24.32], [-3.92, -10.77, 24.89], [-1.97, -12.07, 26.39], [-2.04, -14.04, 27.22], [2.07, -8.42, 27.35], [1.88, -2.78, 26.99], [1.72, -4.85, 27.85], [1.95, -10.45, 6.61], [1.95, -12.55, 7.39], [-0.01, -15.27, 7.27], [-0.0, -9.66, 7.32], [-0.0, -11.73, 8.05], [1.95, -13.02, 9.51], [-3.9, -6.68, 10.07], [1.95, -9.45, 10.11], [-0.0, -12.26, 10.25], [-0.0, -14.39, 10.86], [-3.9, -7.22, 12.26], [0.0, -9.34, 12.93], [1.95, -12.14, 12.97], [-0.0, -14.94, 13.01], [1.95, -8.56, 13.68], [0.0, -9.9, 15.1], [0.0, -12.02, 15.77], [-3.9, -6.31, 15.8], [1.95, -9.11, 15.84], [1.95, -11.23, 16.51], [0.0, -12.57, 17.93], [0.0, -14.7, 18.6], [0.0, -8.99, 18.64], [1.95, -11.78, 18.67], [1.95, -13.91, 19.34], [0.0, -15.25, 20.76], [1.95, -8.87, 21.43], [0.0, -11.67, 21.47], [-3.9, -5.95, 21.51], [-3.9, -8.08, 22.18], [1.96, -9.42, 23.61], [1.98, -11.55, 24.26], [-0.01, -14.4, 24.46], [0.01, -8.64, 24.3], [0.03, -10.77, 24.98], [2.02, -12.14, 26.48], [-3.89, -5.72, 27.21], [-5.74, -8.59, 27.46], [0.0, -11.25, 27.1], [-0.0, -13.36, 27.9], [-3.53, -9.96, 39.47], [-4.51, -7.12, 39.22], [-5.48, -8.54, 37.03], [-2.55, -8.54, 37.16], [-3.53, -9.96, 34.69], [-4.51, -7.12, 34.69], [-5.47, -8.59, 32.43], [-2.55, -8.5, 32.24], [-3.65, -9.67, 29.93], [-4.4, -6.96, 30.25], [-1.58, -7.12, 39.47], [-2.56, -4.28, 39.22], [-3.53, -5.71, 37.03], [-0.6, -5.71, 37.16], [-1.58, -7.12, 34.69], [-2.56, -4.29, 34.69], [-3.46, -5.67, 32.39], [-0.55, -5.69, 32.17], [-1.62, -6.88, 29.73], [-2.62, -4.13, 30.04], [0.37, -12.79, 39.47], [-0.61, -9.96, 39.22], [-1.58, -11.38, 37.03], [1.34, -11.38, 37.16], [0.37, -12.8, 34.69], [-0.61, -9.96, 34.69], [-1.58, -11.32, 32.35], [1.37, -11.38, 32.43], [0.24, -12.95, 30.01], [-0.78, -10.03, 29.97], [0.37, -4.28, 39.47], [-0.61, -1.44, 39.22], [-1.58, -2.87, 37.03], [1.34, -2.87, 37.16], [0.37, -4.29, 34.69], [-0.61, -1.45, 34.69], [-1.52, -2.89, 32.31], [1.38, -2.86, 32.23], [0.63, -4.35, 29.82], [-0.71, -1.81, 29.9], [2.32, -9.96, 39.47], [1.34, -7.12, 39.22], [0.37, -8.54, 37.03], [3.29, -8.54, 37.16], [2.32, -9.96, 34.69], [1.34, -7.12, 34.69], [0.29, -8.49, 32.31], [3.26, -8.59, 32.27], [2.09, -10.03, 30.06], [1.36, -7.2, 30.05], [4.27, -7.12, 39.47], [-2.56, -12.79, 39.22], [2.32, -5.71, 37.03], [-0.6, -14.22, 37.16], [4.27, -7.12, 34.69], [-2.56, -12.8, 34.69], [2.38, -5.73, 32.29], [-0.6, -14.36, 32.32], [4.38, -7.53, 29.98], [-2.53, -12.53, 30.09]], "relaxed_positions_A": [[0.0, -1.94, 6.61], [-0.0, -4.04, 7.39], [-1.96, -6.76, 7.27], [3.9, -9.66, 7.32], [-1.95, -3.22, 8.05], [0.0, -4.51, 9.51], [-0.0, -6.68, 10.07], [0.0, -0.94, 10.11], [-1.95, -3.74, 10.25], [-1.95, -5.88, 10.86], [0.0, -7.22, 12.26], [3.9, -9.34, 12.93], [0.0, -3.63, 12.97], [-1.95, -6.43, 13.01], [0.0, -0.04, 13.68], [3.9, -9.9, 15.1], [-1.95, -3.51, 15.77], [0.0, -6.31, 15.8], [0.0, -0.59, 15.84], [0.0, -2.72, 16.51], [-1.95, -4.06, 17.93], [-1.95, -6.19, 18.6], [3.9, -8.99, 18.64], [0.0, -3.27, 18.67], [0.0, -5.4, 19.34], [-1.95, -6.74, 20.76], [0.0, -0.36, 21.43], [-1.95, -3.15, 21.47], [0.0, -5.95, 21.51], [0.0, -8.08, 22.18], [-0.02, -0.88, 23.59], [-0.06, -3.03, 24.16], [-1.96, -5.89, 24.3], [3.89, -8.62, 24.37], [3.88, -10.76, 25.0], [-0.06, -3.67, 26.28], [0.06, -5.85, 26.79], [-2.01, -8.64, 27.21], [-1.9, -2.92, 27.18], [-1.72, -5.34, 27.93], [-1.95, -10.45, 6.61], [-1.95, -12.55, 7.39], [1.94, -6.76, 7.27], [-3.9, -9.66, 7.32], [1.95, -3.22, 8.05], [-1.95, -13.02, 9.51], [3.9, -6.68, 10.07], [-1.95, -9.45, 10.11], [1.95, -3.74, 10.25], [1.95, -5.88, 10.86], [3.9, -7.22, 12.26], [-3.9, -9.34, 12.93], [-1.95, -12.14, 12.97], [1.95, -6.43, 13.01], [-1.95, -8.56, 13.68], [-3.9, -9.9, 15.1], [1.95, -3.51, 15.77], [3.9, -6.31, 15.8], [-1.95, -9.11, 15.84], [-1.95, -11.23, 16.51], [1.95, -4.06, 17.93], [1.95, -6.19, 18.6], [-3.9, -8.99, 18.64], [-1.95, -11.78, 18.67], [-1.95, -13.91, 19.34], [1.95, -6.74, 20.76], [-1.95, -8.87, 21.43], [1.95, -3.15, 21.47], [3.9, -5.95, 21.51], [3.9, -8.08, 22.18], [-1.95, -9.43, 23.59], [-1.95, -11.56, 24.23], [1.98, -5.85, 24.28], [-3.91, -8.61, 24.33], [-3.93, -10.77, 24.89], [-2.01, -12.08, 26.42], [-2.1, -14.03, 27.34], [2.0, -8.48, 27.2], [1.84, -2.76, 27.01], [1.67, -4.83, 27.86], [1.95, -10.45, 6.61], [1.95, -12.55, 7.39], [-0.01, -15.27, 7.27], [-0.0, -9.66, 7.32], [-0.0, -11.73, 8.05], [1.95, -13.02, 9.51], [-3.9, -6.68, 10.07], [1.95, -9.45, 10.11], [-0.0, -12.26, 10.25], [0.0, -14.39, 10.86], [-3.9, -7.22, 12.26], [0.0, -9.34, 12.93], [1.95, -12.14, 12.97], [0.0, -14.94, 13.01], [1.95, -8.56, 13.68], [0.0, -9.9, 15.1], [0.0, -12.02, 15.77], [-3.9, -6.31, 15.8], [1.95, -9.11, 15.84], [1.95, -11.23, 16.51], [0.0, -12.57, 17.93], [0.0, -14.7, 18.6], [0.0, -8.99, 18.64], [1.95, -11.78, 18.67], [1.95, -13.91, 19.34], [0.0, -15.25, 20.76], [1.95, -8.87, 21.43], [0.0, -11.67, 21.47], [-3.9, -5.95, 21.51], [-3.9, -8.08, 22.18], [1.95, -9.44, 23.59], [1.96, -11.58, 24.29], [0.0, -14.37, 24.4], [0.0, -8.66, 24.31], [0.0, -10.78, 24.99], [1.98, -12.18, 26.48], [-3.92, -5.75, 27.28], [-5.86, -8.54, 27.26], [-0.02, -11.26, 27.14], [-0.03, -13.38, 27.95], [-3.45, -9.9, 39.45], [-4.42, -7.07, 39.2], [-5.4, -8.49, 37.0], [-2.47, -8.49, 37.14], [-3.45, -9.91, 34.67], [-4.43, -7.07, 34.67], [-5.37, -8.53, 32.45], [-2.47, -8.43, 32.28], [-3.6, -9.62, 29.94], [-4.35, -6.91, 30.3], [-1.5, -7.07, 39.45], [-2.48, -4.23, 39.2], [-3.45, -5.65, 37.0], [-0.52, -5.65, 37.14], [-1.5, -7.07, 34.67], [-2.48, -4.24, 34.67], [-3.41, -5.58, 32.39], [-0.51, -5.62, 32.16], [-1.59, -6.79, 29.72], [-2.68, -4.03, 30.06], [0.45, -12.74, 39.45], [-0.53, -9.9, 39.2], [-1.5, -11.33, 37.0], [1.42, -11.33, 37.14], [0.45, -12.75, 34.67], [-0.53, -9.91, 34.67], [-1.53, -11.26, 32.33], [1.43, -11.31, 32.41], [0.26, -12.91, 30.02], [-0.71, -9.99, 30.03], [0.45, -4.23, 39.45], [-0.53, -1.39, 39.2], [-1.5, -2.82, 37.0], [1.42, -2.82, 37.14], [0.45, -4.24, 34.67], [-0.53, -1.4, 34.67], [-1.46, -2.81, 32.23], [1.43, -2.81, 32.26], [0.71, -4.34, 29.81], [-0.6, -1.84, 29.79], [2.4, -9.9, 39.45], [1.42, -7.07, 39.2], [0.45, -8.49, 37.0], [3.37, -8.49, 37.14], [2.4, -9.91, 34.67], [1.42, -7.07, 34.67], [0.36, -8.4, 32.27], [3.32, -8.52, 32.27], [2.12, -9.96, 30.01], [1.43, -7.17, 30.03], [4.35, -7.07, 39.45], [-2.48, -12.74, 39.2], [2.4, -5.65, 37.0], [-0.52, -14.16, 37.14], [4.35, -7.07, 34.67], [-2.48, -12.75, 34.67], [2.47, -5.71, 32.22], [-0.54, -14.29, 32.38], [4.58, -7.59, 29.98], [-2.5, -12.42, 30.11]], "largest_force_eV_per_A": 0.065}, "run_times": ["structure search with the learned potential PET-MAD and D3 (180 atoms): 305 s on 16 vCPUs (AMD EPYC).", "r²SCAN+rVV10 potentials and edges of a bulk crystal in our DFT code (5 atoms): 16 s on 16 vCPUs (AMD EPYC).", "HSE06 band edges of a bulk crystal in our DFT code (5 atoms): 61 s on 16 vCPUs (AMD EPYC).", "r²SCAN+rVV10 relaxation of a slab in our DFT code, 2 runs (60 to 180 atoms): 168 to 4,722 s each on 16 vCPUs (Intel Xeon).", "r²SCAN+rVV10 single point of a slab in our DFT code (180 atoms): 1,063 s on 60 vCPUs (AMD EPYC).", "r²SCAN+rVV10 relaxation of a slab in our DFT code (120 atoms): 210 s on 16 vCPUs (Intel Xeon).", "r²SCAN+rVV10 single point of a slab in our DFT code (120 atoms): 371 s on 16 vCPUs (Intel Xeon).", "r²SCAN+rVV10 single point of a slab in our DFT code (60 atoms): 378 s on 16 vCPUs (Intel Xeon)."]}